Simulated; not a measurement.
{"material": "amorphous Si₇₂Mg₂₈ oxynitride with 21% N", "family": "silicate, aluminate and oxynitride glasses", "design": {"Al": 0, "Mg": 28, "Sr": 0, "La": 0, "Y": 0, "Sc": 0, "Ta": 0, "Ti": 0, "nitrogen": 21}, "nominal_atomic_percent": {"Si": 28.16, "Mg": 10.95, "O": 48.1, "N": 12.79}, "method": "One small cell of this glass, which a learned potential quenched from the melt. r²SCAN in the DFT code relaxed the atoms without spin, in a cell whose volume the potential had set, and HSE06 was run on the result. A gap lies between a cell's highest filled and lowest empty levels at Γ, so tail and defect states count. The formation energy is from the elements' crystals and O₂ and N₂ molecules, with no correction. The quench is many orders of magnitude faster than any real melt's, and the glass has no hydrogen or pores, so a deposited film may be denser or lighter. This composition may crystallise, unmix or lose nitrogen when it is really melted.", "check_against_measurements": "None of these values has been checked against measurements.", "atoms_in_the_cell": {"Mg": 9, "N": 10, "O": 38, "Si": 22}, "shows_crystalline_order": false, "formation_energy_ev_per_atom": -2.47, "r2scan_gap_ev": 3.785, "hse06_gap_ev": 4.738, "relaxation": {"converged": true, "steps": 6, "energy_change_ev": -0.11, "largest_force_left_ev_per_angstrom": 0.052}, "structure_from_the_learned_potential": {"cubic_cell_side_angstrom": 10.006, "positions_angstrom": {"Mg": [[7.268, 3.874, 7.61], [3.935, 0.465, 2.958], [5.84, 5.411, 0.383], [2.267, 5.033, 9.582], [8.068, 1.382, 6.15], [0.4, 8.346, 6.017], [9.474, 6.845, 8.186], [3.379, 8.022, 4.055], [9.349, 1.745, 9.686]], "N": [[1.812, 4.494, 3.038], [2.592, 6.158, 7.807], [1.79, 9.534, 4.753], [6.836, 5.521, 5.061], [3.246, 3.108, 9.876], [3.227, 2.253, 3.764], [3.746, 5.905, 0.956], [3.075, 8.351, 9.65], [0.352, 6.057, 0.057], [4.443, 9.631, 4.837]], "O": [[4.653, 5.148, 3.297], [6.279, 7.999, 6.015], [8.406, 5.206, 8.447], [3.155, 8.89, 7.042], [8.421, 7.677, 0.647], [7.091, 9.498, 9.335], [0.811, 8.662, 1.068], [9.962, 6.765, 2.71], [9.584, 0.26, 5.88], [7.031, 9.391, 2.04], [7.86, 1.81, 8.211], [9.385, 9.891, 3.322], [0.153, 3.475, 9.505], [8.775, 7.22, 6.352], [7.063, 0.2, 4.596], [5.366, 1.491, 9.242], [4.053, 6.132, 5.523], [1.305, 0.815, 9.576], [7.982, 3.269, 5.842], [1.271, 2.307, 1.702], [7.418, 3.543, 3.244], [7.818, 7.805, 3.947], [4.95, 3.586, 5.47], [5.65, 4.135, 8.799], [4.073, 8.498, 2.224], [8.062, 1.946, 1.106], [3.23, 1.522, 6.355], [2.986, 0.564, 1.173], [0.577, 2.089, 4.154], [9.485, 4.934, 4.303], [5.776, 7.516, 0.464], [2.375, 6.723, 3.168], [0.86, 8.203, 7.936], [5.76, 3.355, 1.164], [7.988, 4.633, 0.909], [1.347, 6.317, 5.33], [6.209, 0.421, 6.947], [2.496, 4.009, 5.976]], "Si": [[0.399, 0.494, 4.488], [3.077, 9.982, 5.814], [7.37, 3.246, 1.651], [5.17, 5.096, 4.847], [7.877, 9.338, 3.435], [6.607, 0.795, 8.503], [3.468, 2.812, 5.352], [2.45, 7.824, 8.098], [9.955, 7.259, 1.174], [1.999, 9.469, 0.353], [4.923, 2.993, 9.725], [4.082, 7.599, 0.876], [0.836, 5.787, 3.725], [2.25, 1.935, 0.47], [7.069, 8.554, 0.649], [7.49, 7.094, 5.391], [1.73, 2.795, 3.195], [9.263, 4.768, 9.789], [3.206, 5.449, 2.525], [8.036, 4.285, 4.578], [5.905, 9.516, 5.602], [2.598, 5.623, 6.226]]}}, "structure_relaxed_by_dft": {"cubic_cell_side_angstrom": 10.006, "positions_angstrom": {"Mg": [[7.264, 3.883, 7.62], [3.936, 0.468, 2.955], [5.865, 5.392, 0.404], [2.267, 5.031, 9.577], [8.072, 1.398, 6.161], [0.381, 8.397, 6.013], [9.591, 6.723, 8.067], [3.388, 8.002, 4.066], [9.372, 1.752, 9.711]], "N": [[1.805, 4.485, 3.011], [2.556, 6.149, 7.795], [1.783, 9.555, 4.742], [6.829, 5.523, 5.041], [3.252, 3.101, 9.887], [3.22, 2.252, 3.756], [3.758, 5.9, 0.952], [3.058, 8.331, 9.642], [0.336, 6.076, 0.073], [4.447, 9.626, 4.845]], "O": [[4.649, 5.111, 3.282], [6.308, 8.007, 6.03], [8.41, 5.212, 8.453], [3.143, 8.877, 7.014], [8.413, 7.723, 0.77], [7.101, 9.506, 9.365], [0.82, 8.684, 1.091], [9.986, 6.791, 2.737], [9.57, 0.272, 5.863], [6.956, 9.442, 2.061], [7.872, 1.806, 8.222], [9.359, 9.913, 3.309], [0.126, 3.495, 9.534], [8.801, 7.199, 6.289], [7.064, 0.211, 4.62], [5.372, 1.482, 9.254], [4.044, 6.124, 5.498], [1.301, 0.819, 9.58], [7.98, 3.283, 5.849], [1.266, 2.279, 1.699], [7.439, 3.509, 3.251], [7.779, 7.83, 3.925], [4.957, 3.578, 5.469], [5.656, 4.124, 8.813], [4.079, 8.491, 2.215], [8.087, 1.942, 1.115], [3.256, 1.527, 6.363], [3.003, 0.557, 1.159], [0.557, 2.105, 4.149], [9.48, 4.931, 4.296], [5.784, 7.514, 0.473], [2.391, 6.713, 3.152], [0.851, 8.215, 7.925], [5.754, 3.315, 1.182], [7.938, 4.626, 0.899], [1.35, 6.32, 5.322], [6.228, 0.425, 6.963], [2.498, 4.005, 5.941]], "Si": [[0.39, 0.514, 4.477], [3.073, 9.995, 5.803], [7.368, 3.227, 1.65], [5.162, 5.083, 4.833], [7.85, 9.366, 3.431], [6.622, 0.799, 8.523], [3.475, 2.806, 5.34], [2.438, 7.822, 8.08], [9.964, 7.275, 1.197], [2.005, 9.473, 0.343], [4.926, 2.985, 9.732], [4.077, 7.589, 0.871], [0.857, 5.781, 3.725], [2.261, 1.929, 0.48], [7.056, 8.572, 0.689], [7.49, 7.093, 5.362], [1.722, 2.788, 3.19], [9.241, 4.794, 9.814], [3.206, 5.438, 2.52], [8.036, 4.282, 4.571], [5.907, 9.519, 5.621], [2.592, 5.614, 6.212]]}}, "run_times": ["a learned potential's quench at 7 K/ps in LAMMPS, 4 melts to a run, 4 runs (399 to 404 atoms): 4,891 to 6,106 s each on 4 vCPUs (AMD EPYC).", "a learned potential's quench of 6 small cells in LAMMPS (79 atoms): 407 s on 4 vCPUs (AMD EPYC).", "r²SCAN relaxation, 6 runs (77 to 79 atoms): 17 to 69 s each on 16 vCPUs (AMD EPYC, Intel Xeon).", "r²SCAN single point, 6 runs (77 to 79 atoms): 5 to 11 s each on 16 vCPUs (AMD EPYC).", "HSE06 single point, 6 runs (77 to 79 atoms): 11 to 23 s each on 16 vCPUs (AMD EPYC, Intel Xeon)."]}